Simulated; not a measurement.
{"series": "Diffusion of Zr along grain boundaries of Al (fcc)", "what_changes": "the boundary", "about": "These values are gathered from the members' own records, and the series may have further members that aren't given here. A pair of members is compared in the methods that have both. The methods disagree on it if two put it in opposite orders, each by more than any stated margin, and it's otherwise too close to tell if one is within that margin. Signs are counted likewise. A percentage is null where the mean size is within the margin. Agreement between methods doesn't show that they're right.", "quantities": [{"quantity": "activation energy in the easiest direction, in eV", "methods_and_checks": ["r²SCAN forms and saddles in the DFT code, from a learned potential's search, with the other methods as single points on those structures, scaled to their own lattices. They're at 0 K, with one defect in a small periodic cell. Each activation energy counts from the lowest state in its own cell, so a boundary that binds the mover can have a higher one than the crystal and still carry more. H, B, C, N and O were made to travel only as interstitials. This sort missed its lab check, of activation energies in metals. Differences between guests in one metal were off by 0.41 eV, or 148% of their measured size. Differences between metals' self-diffusion were off by 0.50 eV, or 54% of their measured size. Most guests' measurements are of the triple product, which includes segregation, and were compared with the route's top over the guest in the perfect crystal. The median of three of our higher-energy boundaries stood for a polycrystal. Each was taken in its easiest direction, though a real polycrystal needs the harder ones too."], "members": [{"member": "Σ3 (111)[1-10] symmetric tilt boundary", "r²SCAN": 1.91, "PBEsol": 1.95, "RPBE": 1.77}, {"member": "Σ11 (113)[1-10] symmetric tilt boundary", "r²SCAN": 1.52, "PBEsol": 1.55, "RPBE": 1.4}, {"member": "Σ3 (112)[1-10] symmetric tilt boundary", "note": "For Zr in place of Al, with one Al vacancy, at the boundary: in this narrow cell it can travel through its periodic image, by a closed row of displaced atoms or by leaving a part of itself behind, which is no lone defect's route. Such forms, and the hops whose proposed paths do so, were set aside. ", "r²SCAN": 1.62, "PBEsol": 1.69, "RPBE": 1.51}, {"member": "Σ5 (310)[001] symmetric tilt boundary", "r²SCAN": 1.85, "PBEsol": 1.51, "RPBE": 1.44}, {"member": "Σ5 (210)[001] symmetric tilt boundary", "note": "For Zr in place of Al, with one Al vacancy, at the boundary: in this narrow cell it can travel through its periodic image, by a closed row of displaced atoms or by leaving a part of itself behind, which is no lone defect's route. Such forms, and the hops whose proposed paths do so, were set aside. ", "r²SCAN": 1.57, "PBEsol": 1.29, "RPBE": 1.27}], "agreement": {"margin": 0.05, "all methods": {"on_each_member's_sign": {"agree": 5, "disagree": 0}, "on_each_pair's_order": {"agree": 6, "disagree": 1, "too_close_to_tell": 3}}, "PBEsol against r²SCAN": {"on_each_member's_sign": {"agree": 5, "disagree": 0}, "on_each_pair's_order": {"agree": 6, "disagree": 1, "too_close_to_tell": 3}, "mean_difference": -0.096, "mean_absolute_difference_as_percent_of_the_mean_size": 9.0, "mean_absolute_difference_in_changes_between_members_as_percent_of_their_mean_size": 107.5}, "RPBE against r²SCAN": {"on_each_member's_sign": {"agree": 5, "disagree": 0}, "on_each_pair's_order": {"agree": 6, "disagree": 1, "too_close_to_tell": 3}, "mean_difference": -0.216, "mean_absolute_difference_as_percent_of_the_mean_size": 12.8, "mean_absolute_difference_in_changes_between_members_as_percent_of_their_mean_size": 73.6}}}, {"quantity": "segregation energy of the lowest state, in eV (negative where it's bound)", "methods_and_checks": ["r²SCAN forms and saddles in the DFT code, from a learned potential's search, with the other methods as single points on those structures, scaled to their own lattices. They're at 0 K, with one defect in a small periodic cell. Each activation energy counts from the lowest state in its own cell, so a boundary that binds the mover can have a higher one than the crystal and still carry more. H, B, C, N and O were made to travel only as interstitials. This sort missed its lab check, of activation energies in metals. Differences between guests in one metal were off by 0.41 eV, or 148% of their measured size. Differences between metals' self-diffusion were off by 0.50 eV, or 54% of their measured size. Most guests' measurements are of the triple product, which includes segregation, and were compared with the route's top over the guest in the perfect crystal. The median of three of our higher-energy boundaries stood for a polycrystal. Each was taken in its easiest direction, though a real polycrystal needs the harder ones too. The perfect crystal's energy, from which a segregation energy counts, is corrected to a cell of 256 sites, by r²SCAN's change there, in every method. Ti in Al still feels its images in these cells. "], "members": [{"member": "Σ3 (111)[1-10] symmetric tilt boundary", "r²SCAN": -0.1, "PBEsol": -0.11, "RPBE": -0.1}, {"member": "Σ11 (113)[1-10] symmetric tilt boundary", "r²SCAN": -0.33, "PBEsol": -0.21, "RPBE": -0.2}, {"member": "Σ3 (112)[1-10] symmetric tilt boundary", "note": "For Zr in place of Al, with one Al vacancy, at the boundary: in this narrow cell it can travel through its periodic image, by a closed row of displaced atoms or by leaving a part of itself behind, which is no lone defect's route. Such forms, and the hops whose proposed paths do so, were set aside. ", "r²SCAN": -0.59, "PBEsol": -0.44, "RPBE": -0.42}, {"member": "Σ5 (310)[001] symmetric tilt boundary", "r²SCAN": -0.71, "PBEsol": -0.34, "RPBE": -0.34}, {"member": "Σ5 (210)[001] symmetric tilt boundary", "note": "For Zr in place of Al, with one Al vacancy, at the boundary: in this narrow cell it can travel through its periodic image, by a closed row of displaced atoms or by leaving a part of itself behind, which is no lone defect's route. Such forms, and the hops whose proposed paths do so, were set aside. ", "r²SCAN": -0.47, "PBEsol": -0.19, "RPBE": -0.2}], "agreement": {"margin": 0.05, "all methods": {"on_each_member's_sign": {"agree": 5, "disagree": 0}, "on_each_pair's_order": {"agree": 8, "disagree": 1, "too_close_to_tell": 1}}, "PBEsol against r²SCAN": {"on_each_member's_sign": {"agree": 5, "disagree": 0}, "on_each_pair's_order": {"agree": 8, "disagree": 1, "too_close_to_tell": 1}, "mean_difference": 0.182, "mean_absolute_difference_as_percent_of_the_mean_size": 42.3, "mean_absolute_difference_in_changes_between_members_as_percent_of_their_mean_size": 62.2}, "RPBE against r²SCAN": {"on_each_member's_sign": {"agree": 5, "disagree": 0}, "on_each_pair's_order": {"agree": 8, "disagree": 1, "too_close_to_tell": 1}, "mean_difference": 0.188, "mean_absolute_difference_as_percent_of_the_mean_size": 42.7, "mean_absolute_difference_in_changes_between_members_as_percent_of_their_mean_size": 59.5}}}, {"quantity": "activation energy in the easiest direction less the perfect crystal's, in eV", "methods_and_checks": ["r²SCAN forms and saddles in the DFT code, from a learned potential's search, with the other methods as single points on those structures, scaled to their own lattices. They're at 0 K, with one defect in a small periodic cell. Each activation energy counts from the lowest state in its own cell, so a boundary that binds the mover can have a higher one than the crystal and still carry more. H, B, C, N and O were made to travel only as interstitials. This sort missed its lab check, of activation energies in metals. Differences between guests in one metal were off by 0.41 eV, or 148% of their measured size. Differences between metals' self-diffusion were off by 0.50 eV, or 54% of their measured size. Most guests' measurements are of the triple product, which includes segregation, and were compared with the route's top over the guest in the perfect crystal. The median of three of our higher-energy boundaries stood for a polycrystal. Each was taken in its easiest direction, though a real polycrystal needs the harder ones too."], "members": [{"member": "Σ3 (111)[1-10] symmetric tilt boundary", "r²SCAN": 0.0, "PBEsol": 0.0, "RPBE": 0.0}, {"member": "Σ11 (113)[1-10] symmetric tilt boundary", "r²SCAN": -0.39, "PBEsol": -0.4, "RPBE": -0.37}, {"member": "Σ3 (112)[1-10] symmetric tilt boundary", "note": "For Zr in place of Al, with one Al vacancy, at the boundary: in this narrow cell it can travel through its periodic image, by a closed row of displaced atoms or by leaving a part of itself behind, which is no lone defect's route. Such forms, and the hops whose proposed paths do so, were set aside. ", "r²SCAN": -0.29, "PBEsol": -0.26, "RPBE": -0.26}, {"member": "Σ5 (310)[001] symmetric tilt boundary", "r²SCAN": -0.06, "PBEsol": -0.44, "RPBE": -0.33}, {"member": "Σ5 (210)[001] symmetric tilt boundary", "note": "For Zr in place of Al, with one Al vacancy, at the boundary: in this narrow cell it can travel through its periodic image, by a closed row of displaced atoms or by leaving a part of itself behind, which is no lone defect's route. Such forms, and the hops whose proposed paths do so, were set aside. ", "r²SCAN": -0.34, "PBEsol": -0.66, "RPBE": -0.5}], "agreement": {"margin": 0.05, "all methods": {"on_each_member's_sign": {"agree": 4, "disagree": 0, "too_close_to_tell": 1}, "on_each_pair's_order": {"agree": 6, "disagree": 1, "too_close_to_tell": 3}}, "PBEsol against r²SCAN": {"on_each_member's_sign": {"agree": 4, "disagree": 0, "too_close_to_tell": 1}, "on_each_pair's_order": {"agree": 6, "disagree": 1, "too_close_to_tell": 3}, "mean_difference": -0.136, "mean_absolute_difference_as_percent_of_the_mean_size": 68.5, "mean_absolute_difference_in_changes_between_members_as_percent_of_their_mean_size": 107.5}, "RPBE against r²SCAN": {"on_each_member's_sign": {"agree": 4, "disagree": 0, "too_close_to_tell": 1}, "on_each_pair's_order": {"agree": 6, "disagree": 1, "too_close_to_tell": 3}, "mean_difference": -0.076, "mean_absolute_difference_as_percent_of_the_mean_size": 44.4, "mean_absolute_difference_in_changes_between_members_as_percent_of_their_mean_size": 73.6}}}, {"quantity": "activation energy of that mover's dilute flux in the easiest direction less the perfect crystal's, in eV (with the segregation energy counted)", "methods_and_checks": ["r²SCAN forms and saddles in the DFT code, from a learned potential's search, with the other methods as single points on those structures, scaled to their own lattices. They're at 0 K, with one defect in a small periodic cell. Each activation energy counts from the lowest state in its own cell, so a boundary that binds the mover can have a higher one than the crystal and still carry more. H, B, C, N and O were made to travel only as interstitials. This sort missed its lab check, of activation energies in metals. Differences between guests in one metal were off by 0.41 eV, or 148% of their measured size. Differences between metals' self-diffusion were off by 0.50 eV, or 54% of their measured size. Most guests' measurements are of the triple product, which includes segregation, and were compared with the route's top over the guest in the perfect crystal. The median of three of our higher-energy boundaries stood for a polycrystal. Each was taken in its easiest direction, though a real polycrystal needs the harder ones too. The perfect crystal's energy, from which a segregation energy counts, is corrected to a cell of 256 sites, by r²SCAN's change there, in every method. Ti in Al still feels its images in these cells. "], "members": [{"member": "Σ3 (111)[1-10] symmetric tilt boundary", "r²SCAN": -0.1, "PBEsol": -0.11, "RPBE": -0.1}, {"member": "Σ11 (113)[1-10] symmetric tilt boundary", "r²SCAN": -0.72, "PBEsol": -0.61, "RPBE": -0.57}, {"member": "Σ3 (112)[1-10] symmetric tilt boundary", "note": "For Zr in place of Al, with one Al vacancy, at the boundary: in this narrow cell it can travel through its periodic image, by a closed row of displaced atoms or by leaving a part of itself behind, which is no lone defect's route. Such forms, and the hops whose proposed paths do so, were set aside. ", "r²SCAN": -0.88, "PBEsol": -0.7, "RPBE": -0.67}, {"member": "Σ5 (310)[001] symmetric tilt boundary", "r²SCAN": -0.77, "PBEsol": -0.78, "RPBE": -0.67}, {"member": "Σ5 (210)[001] symmetric tilt boundary", "note": "For Zr in place of Al, with one Al vacancy, at the boundary: in this narrow cell it can travel through its periodic image, by a closed row of displaced atoms or by leaving a part of itself behind, which is no lone defect's route. Such forms, and the hops whose proposed paths do so, were set aside. ", "r²SCAN": -0.81, "PBEsol": -0.85, "RPBE": -0.7}], "agreement": {"margin": 0.05, "all methods": {"on_each_member's_sign": {"agree": 5, "disagree": 0}, "on_each_pair's_order": {"agree": 6, "disagree": 2, "too_close_to_tell": 2}}, "PBEsol against r²SCAN": {"on_each_member's_sign": {"agree": 5, "disagree": 0}, "on_each_pair's_order": {"agree": 6, "disagree": 2, "too_close_to_tell": 2}, "mean_difference": 0.046, "mean_absolute_difference_as_percent_of_the_mean_size": 10.7, "mean_absolute_difference_in_changes_between_members_as_percent_of_their_mean_size": 33.9}, "RPBE against r²SCAN": {"on_each_member's_sign": {"agree": 5, "disagree": 0}, "on_each_pair's_order": {"agree": 6, "disagree": 0, "too_close_to_tell": 4}, "mean_difference": 0.114, "mean_absolute_difference_as_percent_of_the_mean_size": 17.4, "mean_absolute_difference_in_changes_between_members_as_percent_of_their_mean_size": 28.5}}}]}